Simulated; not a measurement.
{"series": "A monolayer of Ga₂S₃, of α-In₂Se₃'s type", "what_changes": "the density of added electrons", "about": "These values are gathered from the members' own records, and the series may have further members that aren't given here. A pair of members is compared in the methods that have both. The methods disagree on it if two put it in opposite orders, each by more than any stated margin, and it's otherwise too close to tell if one is within that margin. Signs are counted likewise. A percentage is null where the mean size is within the margin. Agreement between methods doesn't show that they're right.", "quantities": [{"quantity": "the potential's step in the polar form, in mV", "methods_and_checks": ["Plane-wave PAW DFT in VASP, for free-standing layers with static nuclei, each in its method's own structure. Each layer's type of structure is assumed, and it may never have been made in that form. A step is the electrostatic potential in the vacuum above less that below. The top of the reversal is the highest point of the path by which every cell reverses at once, with the lattice held and with no field or carriers. The response to carriers wasn't checked against measurements in these layers. The atoms are held."], "members": [{"member": "−10×10¹³ electrons/cm²", "r²SCAN+rVV10": -1310.9, "PBEsol": -1223.9, "PBEsol with spin–orbit coupling": -1223.6, "LDA": -1263.9}, {"member": "−3×10¹³ electrons/cm²", "r²SCAN+rVV10": -1513.3, "PBEsol": -1404.3, "PBEsol with spin–orbit coupling": -1404.0, "LDA": -1441.9}, {"member": "−1×10¹³ electrons/cm²", "r²SCAN+rVV10": -1568.7, "PBEsol": -1453.8, "PBEsol with spin–orbit coupling": -1453.4, "LDA": -1490.8}, {"member": "0×10¹³ electrons/cm²", "r²SCAN+rVV10": -1596.2, "PBEsol": -1478.0, "PBEsol with spin–orbit coupling": -1477.7, "LDA": -1514.8}, {"member": "+1×10¹³ electrons/cm²", "r²SCAN+rVV10": -1596.5, "PBEsol": -1472.2, "PBEsol with spin–orbit coupling": -1471.8, "LDA": -1513.2}, {"member": "+3×10¹³ electrons/cm²", "r²SCAN+rVV10": -1594.1, "PBEsol": -1462.1, "PBEsol with spin–orbit coupling": -1461.8, "LDA": -1506.5}], "agreement": {"margin": 0.5, "all methods": {"on_each_member's_sign": {"agree": 6, "disagree": 0}, "on_each_pair's_order": {"agree": 14, "disagree": 0, "too_close_to_tell": 1}}, "PBEsol against r²SCAN+rVV10": {"on_each_member's_sign": {"agree": 6, "disagree": 0}, "on_each_pair's_order": {"agree": 14, "disagree": 0, "too_close_to_tell": 1}, "mean_difference": 114.0, "mean_absolute_difference_as_percent_of_the_mean_size": 7.5, "mean_absolute_difference_in_changes_between_members_as_percent_of_their_mean_size": 16.1}, "PBEsol with spin–orbit coupling against r²SCAN+rVV10": {"on_each_member's_sign": {"agree": 6, "disagree": 0}, "on_each_pair's_order": {"agree": 14, "disagree": 0, "too_close_to_tell": 1}, "mean_difference": 115.0, "mean_absolute_difference_as_percent_of_the_mean_size": 7.5, "mean_absolute_difference_in_changes_between_members_as_percent_of_their_mean_size": 16.1}, "LDA against r²SCAN+rVV10": {"on_each_member's_sign": {"agree": 6, "disagree": 0}, "on_each_pair's_order": {"agree": 14, "disagree": 0, "too_close_to_tell": 1}, "mean_difference": 74.8, "mean_absolute_difference_as_percent_of_the_mean_size": 4.9, "mean_absolute_difference_in_changes_between_members_as_percent_of_their_mean_size": 14.2}}}, {"quantity": "the energy of the top of the reversal over the polar form, in meV per cell", "methods_and_checks": ["Plane-wave PAW DFT in VASP, for free-standing layers with static nuclei, each in its method's own structure. Each layer's type of structure is assumed, and it may never have been made in that form. A step is the electrostatic potential in the vacuum above less that below. The top of the reversal is the highest point of the path by which every cell reverses at once, with the lattice held and with no field or carriers. The response to carriers wasn't checked against measurements in these layers. The atoms are held."], "members": [{"member": "−10×10¹³ electrons/cm²", "r²SCAN+rVV10": 23.28, "PBEsol": 66.04, "LDA": 152.79}, {"member": "−3×10¹³ electrons/cm²", "r²SCAN+rVV10": 68.51, "PBEsol": 100.5, "LDA": 133.48}, {"member": "−1×10¹³ electrons/cm²", "r²SCAN+rVV10": 84.2, "PBEsol": 113.31, "LDA": 129.72}, {"member": "0×10¹³ electrons/cm²", "r²SCAN+rVV10": 92.48, "PBEsol": 120.19, "LDA": 128.21}, {"member": "+1×10¹³ electrons/cm²", "r²SCAN+rVV10": 95.51, "PBEsol": 121.78, "LDA": 122.41}, {"member": "+3×10¹³ electrons/cm²", "r²SCAN+rVV10": 101.71, "PBEsol": 124.87, "LDA": 111.22}], "agreement": {"margin": 0.05, "all methods": {"on_each_member's_sign": {"agree": 6, "disagree": 0}, "on_each_pair's_order": {"agree": 0, "disagree": 15}}, "PBEsol against r²SCAN+rVV10": {"on_each_member's_sign": {"agree": 6, "disagree": 0}, "on_each_pair's_order": {"agree": 15, "disagree": 0}, "mean_difference": 30.2, "mean_absolute_difference_as_percent_of_the_mean_size": 38.9, "mean_absolute_difference_in_changes_between_members_as_percent_of_their_mean_size": 24.2}, "LDA against r²SCAN+rVV10": {"on_each_member's_sign": {"agree": 6, "disagree": 0}, "on_each_pair's_order": {"agree": 0, "disagree": 15}, "mean_difference": 52.0, "mean_absolute_difference_as_percent_of_the_mean_size": 67.0, "mean_absolute_difference_in_changes_between_members_as_percent_of_their_mean_size": 150.4}}}]}